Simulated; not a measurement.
{"material": "Pnma TiB(001) on P4/nmm AcOBr(001)", "family": "metals on semiconductors and insulators", "design": {"substrate": "AcOBr", "film": "TiB", "fit": 1}, "method": "One abrupt interface between two stoichiometric slabs in vacuum, at 0 K, with the film strained to the substrate. Indices are on the axes of each space group's standard setting. Each crystal was relaxed beforehand in r²SCAN+rVV10 in VASP. The learned potential PET-MAD ranked its faces and endings, and with D3 chose the arrangement, and but for magnetic metals and some other magnets set the film's thinning and inner displacements and each slab's far face, which DFT holds as they are. r²SCAN+rVV10 in our DFT code (PAW, 480 eV, dipole correction) relaxed up to 6 Å on each side of the interface, and the same atoms of each slab alone, for up to three pairs of endings. The values are those of the pair with the highest work of separation less the cost of its two cuts, which is the potential's less what the bare slabs gain in DFT. Band edges are those of the unstrained bulk crystals in HSE06, plus any spin–orbit shift from r²SCAN in VASP, lined up by the atoms' potentials in each slab's middle, and followed to the interface along any field there.", "check_against_measurements": {"summary": "The barriers were compared with published measurements on 249 pairs, whatever face was measured and with a pair's two barriers related by its measured gap, and were 0.45 eV off for electrons and 0.53 for holes (root mean square), with the largest misses on wide gaps. Their differences between two substrates under one metal beat predicting none, though for electrons only narrowly without the gaps of over 5 eV, but those between two metals on one substrate didn't: they were 0.44 eV off against 0.38, though 70% of those measured at 0.2 eV or more had the right sign. The works were compared with those of 62 pairs, mostly from liquid drops on ceramics or glass and then raised by 28% (the median by which the solid metals' calculated surface energies exceed their liquids' measured surface tensions), and were 0.76 J/m² too high on average, most of all on nitrides, SiC and diamond, and their differences were worse than predicting none (1.04 against 0.54 J/m²). The dipole is unchecked. Where two metals' barriers were calculated to differ by 0.65 eV or more, the measured difference was typically a third of that, so a ranking of metals is the calculation's, and may not hold in real contacts. The 25 electron barriers that were calculated at 0.6 eV or less, with 1.5 eV or more for holes, were 0.5 eV too low on average. About a fifth of the library was added after this comparison: most of its magnets, ordered alloys and semimetals, every crystal of over 24 atoms, and those with Pr, Nd or a noble gas. Eleven electron barriers with those metals, seven of them Cr's, were then 0.77 eV off, or 0.43 without Cr on BN, which was 2.2 eV too low. Three more were stopped unfinished.", "properties": {"electron barrier": {"bar": "missed, with an error in a change of substrate of 0.63 eV, against a bar of 0.40 and 1.31 for predicting no change", "least_change_taken_as_resolved": "0.65 eV"}, "hole barrier": {"bar": "missed, with an error in a change of substrate of 0.80 eV, against a bar of 0.40 and 1.71 for predicting no change", "least_change_taken_as_resolved": "0.8 eV"}}, "failed": {"a barrier's change between two metals on one substrate": "an error of 0.44 eV, against a bar of 0.40 and 0.38 for predicting no change", "work of separation": "an error in a change of 1.04 J/m², against a bar of 0.45 and 0.54 for predicting no change"}}, "known_limit": "Against measurements of liquid metals on crystals with a gap, this method's works of separation did worse than predicting no change. They are those of ideal, clean faces, and can be many times the measured ones, above all on diamond, SiC and nitrides.", "warnings": ["Nothing tests how far the two crystals would react in time, or whether this interface could be grown. Other faces, endings or oxygen contents can give very different values."], "substrate": {"formula": "AcOBr", "space_group": "P4/nmm", "lattice_lengths_A": [4.295, 4.295, 7.497], "face": "(001)", "cells_in_the_ending": 1, "outer_planes_before_relaxing": "Br, Ac at 1.5 Å, O₂ at 2.7 Å", "on_the_relaxed_bare_face": "each element's outermost atom lies at a depth of 0.0 Å for Br, 1.6 Å for Ac and 2.8 Å for O", "hse06_gap_eV": 5.18, "r2scan_rvv10_gap_without_spin_orbit_coupling_eV": 4.58, "spin_orbit_coupling_included": true, "bare_ionisation_energy_eV": 7.48, "bare_electron_affinity_eV": 2.29}, "film": {"formula": "TiB", "space_group": "Pnma", "lattice_lengths_A": [6.101, 3.047, 4.554], "face": "(001)", "cells_in_the_ending": 1, "outer_planes_before_relaxing": "TiB, TiB at 1.1 Å, TiB at 2.3 Å", "on_the_relaxed_bare_face": "each element's outermost atom lies at a depth of 0.0 Å for Ti and 0.3 Å for B", "note": "The lattice lengths are the unstrained crystal's, and the bare levels the strained film's.", "bare_work_function_eV": 3.78}, "fit": "2 cells of TiB(001) on 2 of AcOBr(001), with [100] along [110], in 36.9 Å² and 84 atoms; the film is strained by −0.3% and −0.4% in the plane and +0.3% along its normal", "values": {"electron_barrier_eV": 0.95, "hole_barrier_eV": 4.24, "work_of_separation_J_per_m2": 0.7, "shortest_distance_across_A": 2.69, "interface_dipole_eV": 0.54}, "standard_errors": {}, "definitions": {"electron_barrier_eV": "The substrate's conduction edge less the Fermi level.", "hole_barrier_eV": "The Fermi level less the substrate's valence edge.", "work_of_separation_J_per_m2": "The energy to part the interface into two relaxed slabs, with the film still strained.", "shortest_distance_across_A": "The shortest distance between an atom of the substrate and one of the film.", "interface_dipole_eV": "How far joining raises the film's levels against the substrate's, from where a common vacuum level puts them."}, "search": ["the learned potential PET-MAD, with D3's dispersion, relaxed 30 placings of 3 pairs of endings, and has a work of separation of 1.12 J/m² for this one", "AcOBr ends, before relaxing and in one cell of its face, in Br, Ac at 1.5 Å, O₂ at 2.7 Å", "TiB ends, before relaxing and in one cell of its face, in TiB, TiB at 1.1 Å, TiB at 2.3 Å"], "other_endings": ["in the same DFT with TiB ending in TiB, TiB at 1.3 Å, TiB at 2.3 Å, which ranks 0.15 J/m² behind: electron barrier 0.62 eV, hole barrier 4.56 eV, dipole +0.66 eV and work of separation 0.48 J/m², with a bare work function of 3.57 eV for TiB and Ti–Br nearest across (its joined cell's furthest atom, of B, moved 0.38 Å)", "in the same DFT with TiB ending in B, TiB at 1.0 Å, TiB at 2.2 Å, which ranks 0.47 J/m² behind: electron barrier 1.36 eV, hole barrier 3.82 eV, dipole +0.23 eV and work of separation 0.43 J/m², with a bare work function of 3.89 eV for TiB and Ti–Br nearest across (its joined cell's furthest atom, of B, moved 0.65 Å)"], "bonding": "shortest distance across 2.69 Å (B–Br, the film's atom first); contacts within 1.17 times their covalent radii and 0.7 Å of both atoms' shortest: Ti–Br 13.6 per nm² at 2.81–2.83 Å", "structure": {"cell_A": [[4.295, 4.295, 0.0], [-4.295, 4.295, 0.0], [0.0, 0.0, 48.0]], "symbols": "Br Ac O O Ac Br Br Ac O O Ac Br Br Ac O O Ac Br Br Ac O O Ac Br Br Ac O O Ac Br Br Ac O O Ac Br Ti B B Ti Ti B B Ti Ti B B Ti Ti B B Ti Ti B B Ti Ti B B Ti Ti B B Ti Ti B B Ti Ti B B Ti Ti B B Ti Ti B B Ti Ti B B Ti", "substrate_atoms": 36, "positions_from_the_learned_potential_A": [[-2.15, 4.3, 6.68], [0.0, 2.15, 8.24], [-4.29, 4.3, 9.47], [-2.14, 6.45, 9.47], [-2.14, 4.3, 10.71], [0.0, 2.15, 12.17], [-2.15, 4.29, 14.19], [0.0, 2.15, 15.68], [0.0, 0.0, 16.93], [2.15, 2.15, 16.93], [-2.15, 4.29, 18.18], [0.0, 2.15, 19.67], [-2.15, 4.29, 21.69], [-0.01, 2.14, 23.17], [0.0, 8.56, 24.38], [-2.12, 6.45, 24.41], [-2.12, 4.32, 25.62], [-0.09, 2.06, 26.81], [2.14, 4.3, 6.68], [0.0, 6.45, 8.24], [0.01, 4.3, 9.47], [-2.14, 2.15, 9.47], [2.15, 4.3, 10.71], [0.0, 6.44, 12.17], [2.15, 4.29, 14.19], [0.0, 6.44, 15.68], [0.0, 4.29, 16.93], [-2.15, 2.15, 16.93], [2.15, 4.29, 18.18], [0.0, 6.44, 19.67], [2.15, 4.29, 21.69], [0.0, 6.45, 23.14], [0.02, 4.31, 24.4], [2.13, 6.44, 24.37], [2.14, 4.29, 25.67], [0.22, 6.66, 27.3], [-1.86, 6.73, 41.32], [2.47, 4.62, 41.04], [-0.42, 8.16, 40.36], [-0.26, 1.88, 40.2], [1.88, 4.02, 38.99], [-2.59, 6.0, 38.94], [0.37, 2.52, 38.03], [-4.1, 4.48, 37.92], [-1.95, 6.63, 36.75], [2.53, 4.67, 36.64], [-0.43, 8.15, 35.75], [-0.25, 1.89, 35.64], [1.89, 4.04, 34.48], [-2.58, 6.0, 34.37], [0.38, 2.52, 33.47], [-4.09, 4.48, 33.37], [-1.96, 6.63, 32.19], [2.51, 4.66, 32.11], [-0.43, 8.15, 31.19], [-0.29, 1.85, 31.17], [1.95, 4.09, 29.92], [-2.52, 6.02, 29.74], [0.44, 2.59, 29.26], [0.25, 0.28, 28.87], [0.29, 4.58, 41.32], [0.32, 6.76, 41.04], [1.73, 6.02, 40.36], [-2.41, 4.03, 40.2], [-0.27, 6.17, 38.99], [-0.44, 3.85, 38.94], [-1.77, 4.66, 38.03], [-1.96, 2.34, 37.92], [0.2, 4.49, 36.75], [0.38, 6.82, 36.64], [1.71, 6.0, 35.75], [-2.4, 4.04, 35.64], [-0.25, 6.18, 34.48], [-0.43, 3.86, 34.37], [-1.77, 4.67, 33.47], [-1.95, 2.35, 33.37], [0.19, 4.48, 32.19], [0.37, 6.81, 32.1], [1.71, 6.01, 31.19], [-2.41, 4.03, 31.12], [-0.23, 6.21, 29.93], [-0.42, 3.92, 29.74], [-1.81, 4.63, 29.01], [-1.87, 2.39, 28.87]], "relaxed_positions_A": [[-2.15, 4.3, 6.68], [0.0, 2.15, 8.24], [-4.29, 4.3, 9.47], [-2.14, 6.45, 9.47], [-2.14, 4.3, 10.71], [0.0, 2.15, 12.17], [-2.15, 4.29, 14.19], [0.0, 2.15, 15.68], [0.0, 0.0, 16.93], [2.15, 2.15, 16.93], [-2.15, 4.29, 18.18], [0.0, 2.15, 19.67], [-2.15, 4.29, 21.69], [-0.0, 2.14, 23.19], [-0.0, 8.57, 24.4], [-2.13, 6.45, 24.44], [-2.14, 4.3, 25.65], [-0.07, 2.07, 26.89], [2.14, 4.3, 6.68], [0.0, 6.45, 8.24], [0.01, 4.3, 9.47], [-2.14, 2.15, 9.47], [2.15, 4.3, 10.71], [0.0, 6.44, 12.17], [2.15, 4.29, 14.19], [0.0, 6.44, 15.68], [0.0, 4.29, 16.93], [-2.15, 2.15, 16.93], [2.15, 4.29, 18.18], [0.0, 6.44, 19.67], [2.15, 4.29, 21.69], [0.0, 6.45, 23.15], [0.01, 4.31, 24.44], [2.13, 6.44, 24.4], [2.15, 4.3, 25.66], [0.17, 6.61, 27.39], [-1.86, 6.73, 41.57], [2.47, 4.62, 41.3], [-0.42, 8.17, 40.62], [-0.26, 1.88, 40.46], [1.88, 4.02, 39.25], [-2.59, 6.0, 39.19], [0.37, 2.52, 38.29], [-4.1, 4.49, 38.17], [-1.95, 6.64, 37.01], [2.53, 4.67, 36.9], [-0.43, 8.15, 36.0], [-0.25, 1.89, 35.9], [1.89, 4.04, 34.73], [-2.58, 6.01, 34.63], [0.38, 2.53, 33.73], [-4.1, 4.49, 33.62], [-1.94, 6.63, 32.44], [2.52, 4.66, 32.35], [-0.43, 8.16, 31.42], [-0.28, 1.86, 31.45], [1.92, 4.06, 30.18], [-2.56, 6.01, 30.02], [0.39, 2.53, 29.5], [0.22, 0.28, 29.05], [0.29, 4.59, 41.57], [0.32, 6.77, 41.3], [1.73, 6.02, 40.62], [-2.41, 4.03, 40.46], [-0.27, 6.17, 39.25], [-0.44, 3.85, 39.19], [-1.77, 4.67, 38.29], [-1.96, 2.34, 38.17], [0.2, 4.49, 37.01], [0.38, 6.82, 36.9], [1.71, 6.01, 36.0], [-2.4, 4.04, 35.9], [-0.25, 6.19, 34.73], [-0.43, 3.86, 34.63], [-1.77, 4.68, 33.73], [-1.95, 2.34, 33.62], [0.19, 4.5, 32.44], [0.38, 6.82, 32.32], [1.71, 6.01, 31.42], [-2.4, 4.04, 31.38], [-0.25, 6.19, 30.16], [-0.43, 3.88, 30.02], [-1.85, 4.6, 29.27], [-1.86, 2.37, 29.05]], "largest_force_eV_per_A": 0.02}, "run_times": ["structure search with the learned potential PET-MAD and D3 (84 atoms): 188 s on 16 vCPUs (AMD EPYC).", "r²SCAN+rVV10 potentials and edges of a bulk crystal in our DFT code (6 atoms): 6 s on 16 vCPUs (AMD EPYC).", "HSE06 band edges of a bulk crystal in our DFT code (6 atoms): 75 s on 16 vCPUs (AMD EPYC).", "r²SCAN+rVV10 relaxation of a slab in our DFT code, 8 runs (36 to 84 atoms): 155 to 4,845 s each on 16 vCPUs (Intel Xeon).", "r²SCAN+rVV10 single point of a slab in our DFT code, 4 runs (36 to 84 atoms): 200 to 3,549 s each on 16 vCPUs (Intel Xeon).", "r²SCAN+rVV10 relaxation of a slab in our DFT code, 3 runs (48 atoms): 84 to 189 s each on 16 vCPUs (Intel Xeon).", "r²SCAN+rVV10 single point of a slab in our DFT code, 3 runs (48 atoms): 40 to 68 s each on 16 vCPUs (Intel Xeon)."]}